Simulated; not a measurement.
{"formula": "Gd6SeO12", "space_group": "R-3", "property": "effective masses", "method": {"name": "r²SCAN without spin–orbit coupling or phonons, as the bare bands' conductivity masses, averaged over each edge's carriers at 300 K", "program": "The DFT code and BoltzTraP2 26.3.1", "known_error": "We have no test on magnets or on bands as narrow as its holes', whose masses depend strongly on the functional, and whose real carriers often hop as small polarons."}, "notes": ["A carrier's mass is the harmonic mean over directions.", "The distance to the next band is the least at one k-point, among the states within 0.1 eV of the edge.", "Spin–orbit coupling on its heavy atoms can change the masses markedly.", "The moments are held in their order, which a real crystal may have lost at 300 K. Another order, even of nearly the same energy, can halve or double a heavy mass.", "Coordinates of k are in the reciprocal axes of the conventional cell.", "The remaining notes are on the crystal's structure and ground state.", "The gap in r²SCAN is typically 20 to 30% too narrow, by our tests.", "r²SCAN can choose the wrong magnetic order, or give one to a crystal that really has none."], "values": {"electron_mass_mₑ": 1.1, "electron_masses_by_direction_mₑ": {"in the ab plane": 0.94, "along c": 1.5}, "electron_density_of_states_mass_mₑ": 1.0, "effective_density_of_conduction_states_at_300_K_per_cm3": 2.6e+19, "conduction_bottom_at": "Γ", "distance_to_the_next_conduction_band_of_its_spin_eV": 2.09, "hole_mass_mₑ": 5.4, "hole_masses_by_direction_mₑ": {"in the ab plane": 4.5, "along c": 9.1}, "hole_density_of_states_mass_mₑ": 14, "effective_density_of_valence_states_at_300_K_per_cm3": 1.3e+21, "valence_top_at": "near k = (0.37, −0.34, 0.3)", "distance_to_the_next_valence_band_of_its_spin_eV": 0.0}, "structure": {"cell": {"a": 9.813, "c": 9.425}, "sites": [["Gd", "18f", 0.0467, 0.2562, 0.6465], ["Se", "3a", 0, 0, 0], ["O", "18f", 0.0356, 0.2272, 0.4042], ["O", "18f", 0.0429, 0.1747, 0.8934]], "relaxed_in": "r²SCAN", "starting_structure": "a guess, made by putting other elements into another crystal's structure, and relaxing or resizing it with learned potentials"}, "ground_state": {"method": "r²SCAN", "program": "dft", "energy_above_hull_meV_per_atom": 21, "magnetic_order": "antiferromagnetic"}, "run_times": {"this_property": ["r²SCAN single point with band energies, 6 runs (19 atoms, 160 k-points, spin-polarised): from 27 s (bands at 1 k-point) to 3.0 min (bands at 279 k-points) on 16 vCPUs (Intel Xeon), summing to 11 min.", "BoltzTraP2, band interpolation and Boltzmann transport (19 atoms, 14 bands, 512 irreducible k-points): 8 s on 4 vCPUs (AMD EPYC).", "Together these used 2.9 vCPU-hours."]}}